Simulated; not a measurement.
{"formula": "LaAgAl5", "space_group": "P4/mmm", "property": "orbital make-up of the electronic states", "method": {"name": "r²SCAN, with Löwdin's projections of the states", "program": "our DFT code", "known_error": "In our tests on 61 crystals, our DFT code and VASP agreed within 0.05 eV on a centre and 1 point on a share nine times in ten, but another choice of orbitals often changes a share by 10 to 60% of itself, and typically moves a centre by 0.1 eV, or by 0.3 for an early metal's d and 0.7 for a metal's p."}, "notes": ["Our DFT code projects the states on free atoms' orbitals, made orthogonal by Löwdin's method, and our own script averages over energy, so counts and shares are approximate.", "A shell's centre is the mean energy of the middle 80% of its filled states, over all its element's atoms, and its marks are the means around their 10% and 90% points. Its count includes its share of the bonds, so a formally empty shell has one too.", "Energies are from the Fermi level, and states are counted down to −12 eV, or −17 for La 5d and Al 3p. A shell may have gaps between its marks, so its centre is a mean and needn't be a level. Weight in a distant band can pull a mark far out, and the centre too.", "Densities of states are of both spins, and are converged to about 5%, except beside narrow peaks and in dips. Those at the Fermi level are averaged over about 0.1 eV, so beside a steep edge they take in its tail.", "The rest of the states lies in shells that aren't named, such as most elements' outer s, or in no orbital, as between the atoms. Most metals' empty p shells aren't projected on, so their neighbours' counts and shares take in part of that weight.", "The d shell of La is wide enough to take in part of the neighbours' states, so its weight in the filled states and at the Fermi level can be too high.", "The f shell of La is empty in the free atom, so its count is mixed in from other states, and its weight in the filled states and at the Fermi level depends much on the projection."], "structure": {"cell": {"a": 4.484, "c": 7.105}, "sites": [["La", "1a", 0, 0, 0], ["Ag", "1b", 0, 0, 0.5], ["Al", "1c", 0.5, 0.5, 0], ["Al", "4i", 0, 0.5, 0.2994]], "relaxed_in": "r²SCAN", "starting_structure": "a guess, made by putting other elements into a known structure and scaling its cell"}, "values": {"filled_shells": {"La 5d": {"electrons_per_atom": 2.9, "centre_eV": -2.73, "lower_mark_eV": -6.1, "upper_mark_eV": -0.7}, "La 4f": {"electrons_per_atom": 0.2, "centre_eV": -1.23, "lower_mark_eV": -3.9, "upper_mark_eV": -0.1}, "Ag 4d": {"electrons_per_atom": 9.6, "centre_eV": -6.64, "lower_mark_eV": -7.3, "upper_mark_eV": -5.5}, "Al 3p": {"electrons_per_atom": 2.0, "centre_eV": -3.37, "lower_mark_eV": -8.2, "upper_mark_eV": -0.8}}, "states_at_the_fermi_level_per_eV_per_atom": 0.35, "mean_states_per_eV_per_atom_in_ranges_from_the_fermi_level": {"−1.5 to 0 eV": 0.32, "−0.3 to 0 eV": 0.38, "0 to 0.3 eV": 0.36, "0 to 1.5 eV": 0.44}, "shares_at_the_fermi_level_percent": {"Al 3p": 51, "La 5d": 16, "La 4f": 6, "Ag 4d": 3, "the rest": 24}, "states_at_the_fermi_level_per_eV_per_atom_of_its_element": {"La 5d": 0.4, "La 4f": 0.14, "Ag 4d": 0.081, "Al 3p": 0.25}}, "ground_state": {"method": "r²SCAN", "program": "our DFT code", "energy_above_hull_meV_per_atom": 180, "magnetic_order": "none"}, "notes_on_the_results": {"notes": ["Within 1.5 eV of the Fermi level the density of states, per eV and atom and averaged over about 0.1 eV, is highest (0.51) at +1.45 eV. Within 1.5 eV of the Fermi level it is lowest (0.24) at −0.60 eV."]}, "run_times": {"this_property": ["Our DFT code, r²SCAN single point with density of states (7 atoms, 320 k-points, 2,250-point k-mesh for the density of states): 22 s on 4 vCPUs (AMD EPYC)."]}}